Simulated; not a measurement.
{"series": "The (100) films of NbP (TaAs type)", "what_changes": "the thickness", "about": "These values are gathered from the members' own records, and the series may have further members that aren't given here. A pair of members is compared in the methods that have both. The methods disagree on it if two put it in opposite orders, each by more than any stated margin, and it's otherwise too close to tell if one is within that margin. Signs are counted likewise. A percentage is null where the mean size is within the margin. Agreement between methods doesn't show that they're right.", "quantities": [{"quantity": "the ballistic conductance per area along [010], in 1/(fΩ m²)", "methods_and_checks": [{"for": ["0.50 nm, of Nb6P6"], "about": "Plane-wave DFT in VASP, for perfect, free-standing cuts through the crystal, relaxed in r²SCAN in their shortest repeat, and scaled to each other method's lattice. Sizes are nominal. The ballistic conductance counts the open channels at 300 K, and isn't a resistivity. It hasn't been checked against measurements."}, {"for": ["0.67 nm, of Nb8P8", "1.17 nm, of Nb14P14", "1.84 nm, of Nb22P22"], "about": "Plane-wave DFT in VASP, for perfect, free-standing cuts through the crystal, relaxed in r²SCAN in their shortest repeat, and scaled to each other method's lattice. PBEsol+SOC has spin–orbit coupling. Sizes are nominal. The ballistic conductance counts the open channels at 300 K, and isn't a resistivity. It hasn't been checked against measurements."}], "members": [{"member": "0.50 nm, of Nb6P6", "note": "It has moments in r²SCAN, unlike the bulk in these runs. r²SCAN tends to overestimate a metal's moments, so they may be too large or spurious. The methods differ by over half on the largest moment, which is part of their spread.", "r²SCAN": 0.473, "PBEsol": 0.553, "RPBE": 0.497}, {"member": "0.67 nm, of Nb8P8", "r²SCAN": 0.473, "PBEsol": 0.485, "RPBE": 0.47, "PBEsol+SOC": 0.475}, {"member": "1.17 nm, of Nb14P14", "note": "It has moments in r²SCAN, unlike the bulk in these runs. r²SCAN tends to overestimate a metal's moments, so they may be too large or spurious. The methods differ by over half on the largest moment, which is part of their spread. In PBEsol and PBEsol+SOC the conductance changes by over half within 0.1 eV of the chemical potential, so a small error in the levels would move it much.", "r²SCAN": 0.263, "PBEsol": 0.269, "RPBE": 0.235, "PBEsol+SOC": 0.254}, {"member": "1.84 nm, of Nb22P22", "note": "It has moments in r²SCAN, unlike the bulk in these runs. r²SCAN tends to overestimate a metal's moments, so they may be too large or spurious. The methods differ by over half on the largest moment, which is part of their spread. In r²SCAN, PBEsol, RPBE and PBEsol+SOC the conductance changes by over half within 0.1 eV of the chemical potential, so a small error in the levels would move it much. In RPBE two starts ended in different states of the spins. ", "r²SCAN": 0.166, "PBEsol": 0.181, "RPBE": 0.174, "PBEsol+SOC": 0.178}], "agreement": {"margin": 0.002, "all methods": {"on_each_member's_sign": {"agree": 4, "disagree": 0}, "on_each_pair's_order": {"agree": 5, "disagree": 0, "too_close_to_tell": 1}}, "PBEsol against r²SCAN": {"on_each_member's_sign": {"agree": 4, "disagree": 0}, "on_each_pair's_order": {"agree": 5, "disagree": 0, "too_close_to_tell": 1}, "mean_difference": 0.0283, "mean_absolute_difference_as_percent_of_the_mean_size": 8.2, "mean_absolute_difference_in_changes_between_members_as_percent_of_their_mean_size": 19.9}, "RPBE against r²SCAN": {"on_each_member's_sign": {"agree": 4, "disagree": 0}, "on_each_pair's_order": {"agree": 5, "disagree": 0, "too_close_to_tell": 1}, "mean_difference": 0.00025, "mean_absolute_difference_as_percent_of_the_mean_size": 4.6, "mean_absolute_difference_in_changes_between_members_as_percent_of_their_mean_size": 14.8}, "PBEsol+SOC against r²SCAN": {"on_each_member's_sign": {"agree": 3, "disagree": 0}, "on_each_pair's_order": {"agree": 3, "disagree": 0}, "mean_difference": 0.00167, "mean_absolute_difference_as_percent_of_the_mean_size": 2.5, "mean_absolute_difference_in_changes_between_members_as_percent_of_their_mean_size": 6.8}}}, {"quantity": "the ballistic conductance per area along [001], in 1/(fΩ m²)", "methods_and_checks": [{"for": ["0.50 nm, of Nb6P6"], "about": "Plane-wave DFT in VASP, for perfect, free-standing cuts through the crystal, relaxed in r²SCAN in their shortest repeat, and scaled to each other method's lattice. Sizes are nominal. The ballistic conductance counts the open channels at 300 K, and isn't a resistivity. It hasn't been checked against measurements."}, {"for": ["0.67 nm, of Nb8P8", "1.17 nm, of Nb14P14", "1.84 nm, of Nb22P22"], "about": "Plane-wave DFT in VASP, for perfect, free-standing cuts through the crystal, relaxed in r²SCAN in their shortest repeat, and scaled to each other method's lattice. PBEsol+SOC has spin–orbit coupling. Sizes are nominal. The ballistic conductance counts the open channels at 300 K, and isn't a resistivity. It hasn't been checked against measurements."}], "members": [{"member": "0.50 nm, of Nb6P6", "note": "It has moments in r²SCAN, unlike the bulk in these runs. r²SCAN tends to overestimate a metal's moments, so they may be too large or spurious. The methods differ by over half on the largest moment, which is part of their spread.", "r²SCAN": 0.212, "PBEsol": 0.222, "RPBE": 0.212}, {"member": "0.67 nm, of Nb8P8", "r²SCAN": 0.276, "PBEsol": 0.275, "RPBE": 0.274, "PBEsol+SOC": 0.268}, {"member": "1.17 nm, of Nb14P14", "note": "It has moments in r²SCAN, unlike the bulk in these runs. r²SCAN tends to overestimate a metal's moments, so they may be too large or spurious. The methods differ by over half on the largest moment, which is part of their spread. In PBEsol and PBEsol+SOC the conductance changes by over half within 0.1 eV of the chemical potential, so a small error in the levels would move it much.", "r²SCAN": 0.137, "PBEsol": 0.0992, "RPBE": 0.113, "PBEsol+SOC": 0.0958}, {"member": "1.84 nm, of Nb22P22", "note": "It has moments in r²SCAN, unlike the bulk in these runs. r²SCAN tends to overestimate a metal's moments, so they may be too large or spurious. The methods differ by over half on the largest moment, which is part of their spread. In r²SCAN, PBEsol, RPBE and PBEsol+SOC the conductance changes by over half within 0.1 eV of the chemical potential, so a small error in the levels would move it much. In RPBE two starts ended in different states of the spins. ", "r²SCAN": 0.0864, "PBEsol": 0.0615, "RPBE": 0.0626, "PBEsol+SOC": 0.0612}], "agreement": {"margin": 0.0008, "all methods": {"on_each_member's_sign": {"agree": 4, "disagree": 0}, "on_each_pair's_order": {"agree": 6, "disagree": 0}}, "PBEsol against r²SCAN": {"on_each_member's_sign": {"agree": 4, "disagree": 0}, "on_each_pair's_order": {"agree": 6, "disagree": 0}, "mean_difference": -0.0134, "mean_absolute_difference_as_percent_of_the_mean_size": 10.4, "mean_absolute_difference_in_changes_between_members_as_percent_of_their_mean_size": 26.0}, "RPBE against r²SCAN": {"on_each_member's_sign": {"agree": 4, "disagree": 0}, "on_each_pair's_order": {"agree": 6, "disagree": 0}, "mean_difference": -0.0125, "mean_absolute_difference_as_percent_of_the_mean_size": 7.0, "mean_absolute_difference_in_changes_between_members_as_percent_of_their_mean_size": 14.6}, "PBEsol+SOC against r²SCAN": {"on_each_member's_sign": {"agree": 3, "disagree": 0}, "on_each_pair's_order": {"agree": 3, "disagree": 0}, "mean_difference": -0.0248, "mean_absolute_difference_as_percent_of_the_mean_size": 14.9, "mean_absolute_difference_in_changes_between_members_as_percent_of_their_mean_size": 17.5}}}, {"quantity": "the excess energy over the bulk and any surplus element, for the nominal surface, as a mean of both faces, in J/m²", "methods_and_checks": [{"for": ["0.50 nm, of Nb6P6"], "about": "Plane-wave DFT in VASP, for perfect, free-standing cuts through the crystal, relaxed in r²SCAN in their shortest repeat, and scaled to each other method's lattice. Sizes are nominal. The ballistic conductance counts the open channels at 300 K, and isn't a resistivity. It hasn't been checked against measurements."}, {"for": ["0.67 nm, of Nb8P8", "1.17 nm, of Nb14P14", "1.84 nm, of Nb22P22"], "about": "Plane-wave DFT in VASP, for perfect, free-standing cuts through the crystal, relaxed in r²SCAN in their shortest repeat, and scaled to each other method's lattice. PBEsol+SOC has spin–orbit coupling. Sizes are nominal. The ballistic conductance counts the open channels at 300 K, and isn't a resistivity. It hasn't been checked against measurements."}], "members": [{"member": "0.50 nm, of Nb6P6", "note": "It has moments in r²SCAN, unlike the bulk in these runs. r²SCAN tends to overestimate a metal's moments, so they may be too large or spurious. The methods differ by over half on the largest moment, which is part of their spread.", "r²SCAN": 2.76, "PBEsol": 2.94, "RPBE": 2.43}, {"member": "0.67 nm, of Nb8P8", "r²SCAN": 2.69, "PBEsol": 2.87, "RPBE": 2.35}, {"member": "1.17 nm, of Nb14P14", "note": "It has moments in r²SCAN, unlike the bulk in these runs. r²SCAN tends to overestimate a metal's moments, so they may be too large or spurious. The methods differ by over half on the largest moment, which is part of their spread. In PBEsol and PBEsol+SOC the conductance changes by over half within 0.1 eV of the chemical potential, so a small error in the levels would move it much.", "r²SCAN": 2.77, "PBEsol": 2.95, "RPBE": 2.43}, {"member": "1.84 nm, of Nb22P22", "note": "It has moments in r²SCAN, unlike the bulk in these runs. r²SCAN tends to overestimate a metal's moments, so they may be too large or spurious. The methods differ by over half on the largest moment, which is part of their spread. In r²SCAN, PBEsol, RPBE and PBEsol+SOC the conductance changes by over half within 0.1 eV of the chemical potential, so a small error in the levels would move it much. In RPBE two starts ended in different states of the spins. ", "r²SCAN": 2.76, "PBEsol": 2.94, "RPBE": 2.43}], "agreement": {"margin": 0.03, "all methods": {"on_each_member's_sign": {"agree": 4, "disagree": 0}, "on_each_pair's_order": {"agree": 3, "disagree": 0, "too_close_to_tell": 3}}, "PBEsol against r²SCAN": {"on_each_member's_sign": {"agree": 4, "disagree": 0}, "on_each_pair's_order": {"agree": 3, "disagree": 0, "too_close_to_tell": 3}, "mean_difference": 0.18, "mean_absolute_difference_as_percent_of_the_mean_size": 6.6, "mean_absolute_difference_in_changes_between_members_as_percent_of_their_mean_size": 0.0}, "RPBE against r²SCAN": {"on_each_member's_sign": {"agree": 4, "disagree": 0}, "on_each_pair's_order": {"agree": 3, "disagree": 0, "too_close_to_tell": 3}, "mean_difference": -0.335, "mean_absolute_difference_as_percent_of_the_mean_size": 12.2, "mean_absolute_difference_in_changes_between_members_as_percent_of_their_mean_size": 16.7}}}]}